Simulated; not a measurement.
{"formula": "AcNiSn2", "space_group": "Cmcm", "property": "Bader charges", "method": {"name": "r²SCAN, with Bader's analysis of the density", "program": "our DFT code", "known_error": "In our tests on over 100 crystals, our DFT code's and VASP's mean charges of an element differed by 0.01 e in the median, and by about 0.3 e at most, in perchlorates, where our DFT code's match a calculation with all the electrons."}, "notes": ["Sites are numbered by element in the order of the structure's list, and are given only where an element's atoms differ by 0.05 e or more.", "A Bader charge is not an oxidation state: in a salt it's usually smaller, and in an alloy it also counts how the atoms share the space.", "Our own script averages the atoms' charges, and gives any maximum of the density on a bond between two like atoms of a non-metal or metalloid to those atoms.", "Electrons between the atoms, as in an electride, count as an atom's unless the density has a maximum there.", "The values leave out spin–orbit coupling."], "values": {"mean_charges_e": {"Ac": 1.63, "Ni": -0.62, "Sn": -0.51}, "charges_of_unlike_sites_e": {"Sn1": -0.81, "Sn2": -0.2}, "mean_basin_volumes_Å3": {"Ac": 26.7, "Ni": 17.2, "Sn": 27.9}}, "structure": {"cell": {"a": 4.641, "b": 18.583, "c": 4.626}, "sites": [["Ac", "4c", 0, 0.1097, 0.25], ["Ni", "4c", 0, 0.3165, 0.25], ["Sn", "4c", 0, 0.4528, 0.25], ["Sn", "4c", 0, 0.7496, 0.25]], "relaxed_in": "r²SCAN", "starting_structure": "a guess, made by putting other elements into another crystal's structure, and relaxing or resizing it with learned potentials"}, "ground_state": {"method": "r²SCAN", "program": "our DFT code", "energy_above_hull_meV_per_atom": 0, "magnetic_order": "none"}, "run_times": {"this_property": ["Our DFT code, r²SCAN single point with Bader charges (8 atoms, 448 k-points): 1.8 min on 4 vCPUs (Intel Xeon)."]}}